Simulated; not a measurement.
{"material": "R-3 Pd₂₀Te₇(01-12) on Amm2 BaTiO₃(100)", "family": "metals on semiconductors and insulators", "design": {"substrate": "BaTiO3 Amm2", "film": "Pd20Te7", "fit": 1}, "method": "One abrupt interface between two stoichiometric slabs in vacuum, at 0 K, with the film strained to the substrate. Indices are on the axes of each space group's standard setting. Each crystal was relaxed beforehand in r²SCAN+rVV10 in VASP. The learned potential PET-MAD ranked its faces and endings, and with D3 chose the arrangement, and but for magnetic metals and some other magnets set the film's thinning and inner displacements and each slab's far face, which DFT holds as they are. r²SCAN+rVV10 in our DFT code (PAW, 480 eV, dipole correction) relaxed up to 6 Å on each side of the interface, and the same atoms of each slab alone, for up to three pairs of endings. The values are those of the pair with the highest work of separation less the cost of its two cuts, which is the potential's less what the bare slabs gain in DFT. Band edges are those of the unstrained bulk crystals in HSE06, plus any spin–orbit shift from r²SCAN in VASP, lined up by the atoms' potentials in each slab's middle, and followed to the interface along any field there.", "check_against_measurements": {"summary": "The barriers were compared with published measurements on 249 pairs, whatever face was measured and with a pair's two barriers related by its measured gap, and were 0.45 eV off for electrons and 0.53 for holes (root mean square), with the largest misses on wide gaps. Their differences between two substrates under one metal beat predicting none, though for electrons only narrowly without the gaps of over 5 eV, but those between two metals on one substrate didn't: they were 0.44 eV off against 0.38, though 70% of those measured at 0.2 eV or more had the right sign. The works were compared with those of 62 pairs, mostly from liquid drops on ceramics or glass and then raised by 28% (the median by which the solid metals' calculated surface energies exceed their liquids' measured surface tensions), and were 0.76 J/m² too high on average, most of all on nitrides, SiC and diamond, and their differences were worse than predicting none (1.04 against 0.54 J/m²). The dipole is unchecked. Where two metals' barriers were calculated to differ by 0.65 eV or more, the measured difference was typically a third of that, so a ranking of metals is the calculation's, and may not hold in real contacts. The 25 electron barriers that were calculated at 0.6 eV or less, with 1.5 eV or more for holes, were 0.5 eV too low on average. About a fifth of the library was added after this comparison: most of its magnets, ordered alloys and semimetals, every crystal of over 24 atoms, and those with Pr, Nd or a noble gas. Eleven electron barriers with those metals, seven of them Cr's, were then 0.77 eV off, or 0.43 without Cr on BN, which was 2.2 eV too low. Three more were stopped unfinished.", "properties": {"electron barrier": {"bar": "missed, with an error in a change of substrate of 0.63 eV, against a bar of 0.40 and 1.31 for predicting no change", "least_change_taken_as_resolved": "0.65 eV"}, "hole barrier": {"bar": "missed, with an error in a change of substrate of 0.80 eV, against a bar of 0.40 and 1.71 for predicting no change", "least_change_taken_as_resolved": "0.8 eV"}}, "failed": {"a barrier's change between two metals on one substrate": "an error of 0.44 eV, against a bar of 0.40 and 0.38 for predicting no change", "work of separation": "an error in a change of 1.04 J/m², against a bar of 0.45 and 0.54 for predicting no change"}}, "known_limit": "Against measurements of liquid metals on crystals with a gap, this method's works of separation did worse than predicting no change. They are those of ideal, clean faces, and can be many times the measured ones, above all on diamond, SiC and nitrides.", "warnings": ["Only those faces of Pd₂₀Te₇ that have small cells were tried, so it may have one of lower energy.", "Nothing tests how far the two crystals would react in time, or whether this interface could be grown. Other faces, endings or oxygen contents can give very different values."], "substrate": {"formula": "BaTiO3", "space_group": "Amm2", "lattice_lengths_A": [3.972, 5.668, 5.683], "face": "(100)", "cells_in_the_ending": 1, "outer_planes_before_relaxing": "TiO₂, BaO at 2.0 Å", "on_the_relaxed_bare_face": "each element's outermost atom lies at a depth of 0.0 Å for O, 0.1 Å for Ti and 1.9 Å for Ba", "hse06_gap_eV": 3.52, "r2scan_rvv10_gap_without_spin_orbit_coupling_eV": 2.44, "spin_orbit_coupling_included": true, "bare_ionisation_energy_eV": 7.51, "bare_electron_affinity_eV": 3.99}, "film": {"formula": "Pd20Te7", "space_group": "R-3", "lattice_lengths_A": [11.879, 11.879, 11.262], "face": "(01-12)", "cells_in_the_ending": 1, "outer_planes_before_relaxing": "Pd, PdTe at 0.6 Å, Pd₃Te at 1.1 Å, Pd₂ at 1.5 Å", "on_the_relaxed_bare_face": "each element's outermost atom lies at a depth of 0.0 Å for Pd and 0.2 Å for Te", "note": "The lattice lengths are the unstrained crystal's, and the bare levels the strained film's.", "bare_work_function_eV": 4.73}, "fit": "1 cell of Pd₂₀Te₇(01-12) on 6 of BaTiO₃(100), with [01-1-1] along [011], in 96.6 Å² and 231 atoms; the film is strained by +2.7% and +1.3% in the plane and −2.6% along its normal", "values": {"electron_barrier_eV": 0.5, "hole_barrier_eV": 3.02, "work_of_separation_J_per_m2": 0.99, "shortest_distance_across_A": 2.15, "interface_dipole_eV": 0.24}, "standard_errors": {}, "definitions": {"electron_barrier_eV": "The substrate's conduction edge less the Fermi level.", "hole_barrier_eV": "The Fermi level less the substrate's valence edge.", "work_of_separation_J_per_m2": "The energy to part the interface into two relaxed slabs, with the film still strained.", "shortest_distance_across_A": "The shortest distance between an atom of the substrate and one of the film.", "interface_dipole_eV": "How far joining raises the film's levels against the substrate's, from where a common vacuum level puts them."}, "search": ["the learned potential PET-MAD, with D3's dispersion, relaxed 96 placings of 6 pairs of endings, and has a work of separation of 1.07 J/m² for this one", "BaTiO₃ ends, before relaxing and in one cell of its face, in TiO₂, BaO at 2.0 Å", "Pd₂₀Te₇ ends, before relaxing and in one cell of its face, in Pd, PdTe at 0.6 Å, Pd₃Te at 1.1 Å, Pd₂ at 1.5 Å"], "other_endings": ["in the same DFT with Pd₂₀Te₇ ending in PdTe, Pd₃Te at 0.6 Å, Pd₂ at 1.1 Å, Pd₃Te at 1.5 Å, which ranks 0.12 J/m² behind: electron barrier 0.55 eV, hole barrier 2.97 eV, dipole +0.25 eV and work of separation 0.80 J/m², with a bare work function of 4.79 eV for Pd₂₀Te₇ and Pd–O nearest across (its joined cell's furthest atom, of Pd, moved 0.85 Å)", "in the same DFT with BaTiO₃ ending in BaO, TiO₂ at 2.0 Å, which ranks 0.19 J/m² behind: electron barrier 2.13 eV, hole barrier 1.38 eV, dipole +2.20 eV and work of separation 0.81 J/m², with a bare ionisation energy of 3.91 eV for BaTiO₃ and Pd–O nearest across (its joined cell's furthest atom, of Pd, moved 1.12 Å; less sure, for a field in a slab and a rearranged bare slab)"], "bonding": "shortest distance across 2.15 Å (Pd–O, the film's atom first); contacts within 1.17 times their covalent radii and 0.7 Å of both atoms' shortest: Pd–O 5.2 per nm² at 2.15–2.26 Å, Pd–Ti 4.1 per nm² at 2.69–2.94 Å, Te–Ti 2.1 per nm² at 3.01–3.32 Å", "structure": {"cell_A": [[8.027, 0.0, 0.0], [0.032, 12.04, 0.0], [0.0, 0.0, 48.0]], "symbols": "Ba O Ti O O Ba O Ti O O Ba O Ti O O Ba O Ti O O Ba O Ti O O Ba O Ti O O Ba O Ti O O Ba O Ti O O Ba O Ti O O Ba O Ti O O Ba O Ti O O Ba O Ti O O Ba O Ti O O Ba O Ti O O Ba O Ti O O Ba O Ti O O Ba O Ti O O Ba O Ti O O Ba O Ti O O Ba O Ti O O Ba O Ti O O Ba O Ti O O Ba O Ti O O Ba O Ti O O Ba O Ti O O Ba O Ti O O Ba O Ti O O Ba O Ti O O Ba O Ti O O Ba O Ti O O Te Pd Te Pd Pd Pd Pd Te Pd Pd Pd Pd Te Pd Pd Pd Pd Te Pd Pd Pd Pd Te Pd Te Pd Pd Te Pd Te Pd Pd Pd Pd Te Pd Pd Pd Pd Te Pd Pd Pd Pd Te Pd Pd Pd Pd Te Pd Te Pd Pd Te Pd Te Pd Pd Pd Pd Te Pd Pd Pd Pd Te Pd Pd Pd Pd Te Pd Pd Pd Pd Te Pd Te Pd Pd", "substrate_atoms": 150, "positions_from_the_learned_potential_A": [[0.04, 12.04, 7.45], [2.07, 2.06, 7.4], [1.98, 1.97, 9.29], [2.05, 0.07, 9.31], [0.07, 2.05, 9.31], [0.01, 0.0, 11.34], [2.07, 2.06, 11.33], [1.97, 1.97, 13.3], [2.06, 0.08, 13.3], [0.09, 2.06, 13.3], [0.01, 0.01, 15.29], [2.07, 2.06, 15.29], [1.97, 1.97, 17.28], [2.06, 0.08, 17.28], [0.09, 2.06, 17.28], [0.01, 0.01, 19.26], [2.07, 2.06, 19.26], [1.96, 1.96, 21.21], [2.06, 0.12, 21.25], [0.1, 2.07, 21.26], [0.0, 0.02, 23.24], [2.06, 2.09, 23.25], [1.98, 1.89, 25.12], [2.06, 0.1, 25.12], [0.1, 2.06, 25.29], [0.02, 4.01, 7.45], [2.08, 6.08, 7.4], [1.99, 5.99, 9.29], [2.06, 4.08, 9.31], [0.08, 6.06, 9.31], [0.02, 4.02, 11.34], [2.08, 6.08, 11.33], [1.98, 5.98, 13.3], [2.07, 4.09, 13.3], [0.1, 6.07, 13.3], [0.02, 4.02, 15.29], [2.08, 6.08, 15.29], [1.98, 5.98, 17.28], [2.07, 4.09, 17.28], [0.1, 6.07, 17.28], [0.02, 4.02, 19.26], [2.08, 6.08, 19.26], [1.97, 5.95, 21.21], [2.08, 4.11, 21.26], [0.11, 6.06, 21.24], [8.03, 4.01, 23.31], [2.08, 6.11, 23.22], [1.94, 5.97, 25.11], [2.08, 4.17, 25.17], [0.12, 6.14, 25.17], [0.03, 8.02, 7.45], [2.09, 10.09, 7.4], [2.01, 10.0, 9.29], [2.07, 8.1, 9.31], [0.09, 10.07, 9.31], [0.03, 8.03, 11.34], [2.09, 10.09, 11.33], [1.99, 9.99, 13.3], [2.08, 8.11, 13.3], [0.11, 10.08, 13.3], [0.03, 8.03, 15.29], [2.09, 10.09, 15.29], [1.99, 9.99, 17.28], [2.08, 8.11, 17.28], [0.11, 10.08, 17.28], [0.03, 8.03, 19.26], [2.09, 10.09, 19.26], [1.99, 9.98, 21.21], [2.08, 8.12, 21.23], [0.13, 10.1, 21.25], [0.04, 8.03, 23.23], [2.15, 10.09, 23.21], [1.96, 9.99, 25.1], [2.13, 8.17, 25.2], [0.15, 10.11, 25.06], [4.05, 12.04, 7.45], [6.08, 2.06, 7.4], [6.0, 1.97, 9.29], [6.06, 0.07, 9.31], [4.08, 2.05, 9.31], [4.02, 0.0, 11.34], [6.08, 2.06, 11.33], [5.98, 1.97, 13.3], [6.07, 0.08, 13.3], [4.1, 2.06, 13.3], [4.02, 0.01, 15.29], [6.08, 2.06, 15.29], [5.98, 1.97, 17.28], [6.07, 0.08, 17.28], [4.1, 2.06, 17.28], [4.02, 0.01, 19.26], [6.08, 2.06, 19.26], [5.97, 1.97, 21.21], [6.08, 0.12, 21.24], [4.12, 2.07, 21.27], [4.04, 0.01, 23.27], [6.07, 2.07, 23.32], [5.99, 1.88, 25.23], [6.1, 0.11, 25.26], [4.09, 2.08, 25.3], [4.03, 4.01, 7.45], [6.09, 6.08, 7.4], [6.01, 5.99, 9.29], [6.07, 4.08, 9.31], [4.09, 6.06, 9.31], [4.03, 4.02, 11.34], [6.09, 6.08, 11.33], [5.99, 5.98, 13.3], [6.08, 4.09, 13.3], [4.11, 6.07, 13.3], [4.03, 4.02, 15.29], [6.09, 6.08, 15.29], [5.99, 5.98, 17.28], [6.08, 4.09, 17.28], [4.11, 6.07, 17.28], [4.03, 4.02, 19.26], [6.09, 6.08, 19.26], [5.99, 5.95, 21.23], [6.09, 4.09, 21.25], [4.13, 6.07, 21.25], [4.05, 4.02, 23.32], [6.11, 6.02, 23.25], [6.02, 6.03, 25.18], [6.11, 4.18, 25.36], [4.15, 6.13, 25.14], [4.04, 8.02, 7.45], [6.1, 10.09, 7.4], [6.02, 10.0, 9.29], [6.08, 8.1, 9.31], [4.11, 10.07, 9.31], [4.04, 8.03, 11.34], [6.1, 10.09, 11.33], [6.0, 9.99, 13.3], [6.09, 8.11, 13.3], [4.12, 10.08, 13.3], [4.04, 8.03, 15.29], [6.1, 10.09, 15.29], [6.0, 9.99, 17.28], [6.09, 8.11, 17.28], [4.12, 10.08, 17.28], [4.04, 8.03, 19.26], [6.1, 10.09, 19.26], [5.99, 9.98, 21.21], [6.1, 8.12, 21.26], [4.14, 10.1, 21.22], [4.05, 8.04, 23.24], [6.07, 10.15, 23.2], [6.04, 9.97, 25.09], [6.11, 8.14, 25.04], [4.2, 10.15, 25.3], [1.65, 7.11, 40.6], [4.2, 5.87, 40.08], [0.17, 11.55, 40.26], [7.12, 6.33, 39.99], [2.71, 0.36, 40.01], [0.61, 2.14, 39.84], [2.95, 9.48, 39.63], [6.63, 3.78, 39.84], [5.72, 10.7, 39.38], [4.09, 3.16, 39.26], [0.07, 8.97, 39.39], [1.4, 4.78, 39.24], [5.34, 8.14, 39.16], [1.44, 11.31, 37.87], [2.82, 7.15, 38.12], [7.01, 0.75, 38.08], [5.52, 5.16, 37.75], [4.37, 0.57, 38.11], [0.07, 6.72, 37.51], [2.17, 2.09, 37.63], [7.7, 3.45, 37.35], [4.04, 10.13, 37.12], [2.95, 4.65, 37.16], [7.01, 10.06, 37.0], [1.46, 8.95, 36.77], [4.95, 2.63, 36.51], [5.15, 7.6, 36.52], [0.46, 1.09, 35.87], [3.03, 0.17, 35.56], [6.99, 5.49, 35.52], [5.93, 0.24, 35.51], [2.15, 6.68, 35.45], [7.65, 8.08, 35.08], [1.99, 3.33, 35.07], [5.53, 9.7, 34.8], [4.45, 4.81, 34.81], [2.79, 9.48, 34.6], [7.1, 2.96, 34.57], [0.13, 10.86, 34.42], [4.35, 2.06, 33.94], [0.58, 5.29, 33.45], [1.61, 1.15, 33.3], [5.94, 6.68, 33.28], [4.29, 11.35, 33.07], [3.21, 6.45, 33.08], [6.72, 0.78, 32.8], [1.08, 8.08, 32.8], [6.58, 9.47, 32.42], [2.78, 3.88, 32.37], [1.75, 10.67, 32.35], [5.68, 3.96, 32.32], [0.25, 3.02, 31.98], [3.81, 8.72, 31.92], [3.92, 1.51, 31.27], [7.29, 7.17, 31.14], [1.76, 6.07, 30.8], [5.85, 11.57, 30.69], [4.73, 6.22, 30.71], [1.22, 0.65, 30.61], [6.82, 2.0, 29.99], [0.51, 9.39, 30.34], [4.62, 3.62, 29.77], [3.36, 10.84, 30.12], [1.84, 3.22, 29.71], [5.68, 8.98, 29.83], [7.24, 4.8, 30.01], [3.24, 8.04, 29.18], [7.52, 11.51, 28.69], [0.9, 7.12, 28.27], [4.87, 0.67, 28.48], [3.19, 5.33, 28.4], [2.12, 0.43, 28.21], [6.06, 6.61, 28.06], [8.0, 1.97, 27.53], [5.88, 3.87, 27.53], [1.75, 9.92, 27.92], [0.58, 4.55, 27.83], [4.53, 10.05, 27.53], [7.19, 9.06, 27.68], [3.35, 2.67, 27.36], [3.78, 7.44, 26.79]], "relaxed_positions_A": [[0.04, 12.04, 7.45], [2.07, 2.06, 7.4], [1.98, 1.97, 9.29], [2.05, 0.07, 9.31], [0.07, 2.05, 9.31], [0.01, 0.0, 11.34], [2.07, 2.06, 11.33], [1.97, 1.97, 13.3], [2.06, 0.08, 13.3], [0.09, 2.06, 13.3], [0.01, 0.01, 15.29], [2.07, 2.06, 15.29], [1.97, 1.97, 17.28], [2.06, 0.08, 17.28], [0.09, 2.06, 17.28], [0.01, 0.01, 19.26], [2.07, 2.06, 19.26], [1.95, 1.96, 21.24], [2.06, 0.11, 21.24], [0.09, 2.07, 21.25], [0.0, 0.02, 23.26], [2.05, 2.07, 23.24], [1.97, 1.91, 25.13], [2.06, 0.11, 25.14], [0.07, 2.06, 25.28], [0.02, 4.01, 7.45], [2.08, 6.08, 7.4], [1.99, 5.99, 9.29], [2.06, 4.08, 9.31], [0.08, 6.06, 9.31], [0.02, 4.02, 11.34], [2.08, 6.08, 11.33], [1.98, 5.98, 13.3], [2.07, 4.09, 13.3], [0.1, 6.07, 13.3], [0.02, 4.02, 15.29], [2.08, 6.08, 15.29], [1.98, 5.98, 17.28], [2.07, 4.09, 17.28], [0.1, 6.07, 17.28], [0.02, 4.02, 19.26], [2.08, 6.08, 19.26], [1.96, 5.96, 21.23], [2.07, 4.1, 21.25], [0.1, 6.06, 21.24], [8.02, 4.01, 23.31], [2.08, 6.11, 23.21], [1.93, 5.98, 25.1], [2.07, 4.17, 25.11], [0.1, 6.13, 25.16], [0.03, 8.02, 7.45], [2.09, 10.09, 7.4], [2.01, 10.0, 9.29], [2.07, 8.1, 9.31], [0.09, 10.07, 9.31], [0.03, 8.03, 11.34], [2.09, 10.09, 11.33], [1.99, 9.99, 13.3], [2.08, 8.11, 13.3], [0.11, 10.08, 13.3], [0.03, 8.03, 15.29], [2.09, 10.09, 15.29], [1.99, 9.99, 17.28], [2.08, 8.11, 17.28], [0.11, 10.08, 17.28], [0.03, 8.03, 19.26], [2.09, 10.09, 19.26], [1.99, 9.99, 21.23], [2.08, 8.13, 21.23], [0.12, 10.1, 21.25], [0.04, 8.04, 23.23], [2.15, 10.1, 23.21], [1.95, 10.0, 25.14], [2.11, 8.17, 25.17], [0.13, 10.12, 25.07], [4.05, 12.04, 7.45], [6.08, 2.06, 7.4], [6.0, 1.97, 9.29], [6.06, 0.07, 9.31], [4.08, 2.05, 9.31], [4.02, 0.0, 11.34], [6.08, 2.06, 11.33], [5.98, 1.97, 13.3], [6.07, 0.08, 13.3], [4.1, 2.06, 13.3], [4.02, 0.01, 15.29], [6.08, 2.06, 15.29], [5.98, 1.97, 17.28], [6.07, 0.08, 17.28], [4.1, 2.06, 17.28], [4.02, 0.01, 19.26], [6.08, 2.06, 19.26], [5.97, 1.97, 21.23], [6.07, 0.11, 21.24], [4.11, 2.07, 21.26], [4.03, 0.01, 23.29], [6.06, 2.08, 23.31], [6.0, 1.9, 25.21], [6.08, 0.12, 25.24], [4.07, 2.09, 25.29], [4.03, 4.01, 7.45], [6.09, 6.08, 7.4], [6.01, 5.99, 9.29], [6.07, 4.08, 9.31], [4.09, 6.06, 9.31], [4.03, 4.02, 11.34], [6.09, 6.08, 11.33], [5.99, 5.98, 13.3], [6.08, 4.09, 13.3], [4.11, 6.07, 13.3], [4.03, 4.02, 15.29], [6.09, 6.08, 15.29], [5.99, 5.98, 17.28], [6.08, 4.09, 17.28], [4.11, 6.07, 17.28], [4.03, 4.02, 19.26], [6.09, 6.08, 19.26], [5.98, 5.96, 21.24], [6.08, 4.09, 21.24], [4.12, 6.07, 21.24], [4.04, 4.03, 23.33], [6.09, 6.03, 23.24], [6.02, 6.04, 25.18], [6.09, 4.18, 25.33], [4.13, 6.17, 25.18], [4.04, 8.02, 7.45], [6.1, 10.09, 7.4], [6.02, 10.0, 9.29], [6.08, 8.1, 9.31], [4.11, 10.07, 9.31], [4.04, 8.03, 11.34], [6.1, 10.09, 11.33], [6.0, 9.99, 13.3], [6.09, 8.11, 13.3], [4.12, 10.08, 13.3], [4.04, 8.03, 15.29], [6.1, 10.09, 15.29], [6.0, 9.99, 17.28], [6.09, 8.11, 17.28], [4.12, 10.08, 17.28], [4.04, 8.03, 19.26], [6.1, 10.09, 19.26], [5.99, 9.99, 21.22], [6.09, 8.12, 21.25], [4.13, 10.1, 21.22], [4.04, 8.05, 23.25], [6.06, 10.14, 23.21], [6.04, 9.97, 25.1], [6.1, 8.13, 25.04], [4.19, 10.14, 25.31], [1.8, 6.97, 40.63], [4.34, 5.73, 40.11], [0.32, 11.41, 40.29], [7.27, 6.19, 40.02], [2.86, 0.22, 40.03], [0.76, 2.0, 39.87], [3.1, 9.34, 39.66], [6.78, 3.64, 39.87], [5.87, 10.56, 39.41], [4.24, 3.02, 39.29], [0.22, 8.83, 39.42], [1.55, 4.64, 39.26], [5.49, 8.0, 39.19], [1.59, 11.17, 37.9], [2.97, 7.01, 38.15], [7.16, 0.61, 38.11], [5.67, 5.02, 37.77], [4.52, 0.43, 38.14], [0.22, 6.58, 37.54], [2.32, 1.95, 37.66], [7.85, 3.31, 37.38], [4.19, 9.99, 37.14], [3.1, 4.5, 37.18], [7.16, 9.92, 37.03], [1.61, 8.81, 36.8], [5.1, 2.49, 36.54], [5.3, 7.46, 36.55], [0.61, 0.95, 35.9], [3.18, 0.03, 35.58], [7.14, 5.35, 35.55], [6.08, 0.1, 35.54], [2.3, 6.54, 35.48], [7.8, 7.94, 35.1], [2.13, 3.19, 35.1], [5.68, 9.56, 34.82], [4.6, 4.67, 34.84], [2.94, 9.34, 34.62], [7.24, 2.82, 34.59], [0.27, 10.72, 34.45], [4.5, 1.92, 33.97], [0.73, 5.15, 33.48], [1.76, 1.01, 33.33], [6.09, 6.54, 33.31], [4.44, 11.2, 33.09], [3.35, 6.31, 33.11], [6.87, 0.64, 32.83], [1.23, 7.94, 32.83], [6.73, 9.33, 32.45], [2.92, 3.74, 32.39], [1.9, 10.53, 32.38], [5.83, 3.82, 32.34], [0.38, 2.88, 32.01], [3.99, 8.61, 32.01], [4.04, 1.37, 31.29], [7.41, 7.06, 31.12], [1.84, 5.85, 30.91], [5.99, 11.44, 30.71], [4.86, 6.07, 30.77], [1.29, 0.5, 30.63], [6.92, 1.87, 30.04], [0.62, 9.32, 30.38], [4.75, 3.45, 29.77], [3.46, 10.71, 30.16], [1.88, 3.07, 29.74], [5.75, 8.88, 29.83], [7.31, 4.69, 29.91], [3.27, 7.89, 29.34], [7.65, 11.34, 28.68], [0.81, 6.97, 28.59], [4.93, 0.55, 28.55], [3.26, 5.19, 28.53], [2.21, 0.22, 28.21], [6.01, 6.55, 28.07], [8.15, 1.87, 27.54], [5.9, 3.81, 27.48], [1.84, 9.71, 27.9], [0.75, 4.43, 27.79], [4.62, 9.95, 27.52], [7.22, 8.91, 27.65], [3.35, 2.53, 27.36], [3.66, 7.35, 26.91]], "largest_force_eV_per_A": 0.049}, "notes_on_the_results": {"warnings": ["Alone, the slab of Pd₂₀Te₇ has rearranged, moving an atom of Pd by 1.4 Å, much as in the joined cell. Its bare levels are that slab's, and the work is measured against it."]}, "run_times": ["structure search with the learned potential PET-MAD and D3 (231 atoms): 882 s on 16 vCPUs (AMD EPYC).", "r²SCAN+rVV10 potentials and edges of a bulk crystal in our DFT code (5 atoms): 17 s on 16 vCPUs (Intel Xeon).", "HSE06 band edges of a bulk crystal in our DFT code (5 atoms): 19 s on 16 vCPUs (Intel Xeon).", "r²SCAN+rVV10 relaxation of a slab in our DFT code, 7 runs (81 to 231 atoms): 75 to 2,447 s each on 16 vCPUs (AMD EPYC, Intel Xeon).", "r²SCAN+rVV10 single point of a slab in our DFT code, 3 runs (231 atoms): 502 to 1,107 s each on 60 vCPUs (Intel Xeon).", "r²SCAN+rVV10 single point of a slab in our DFT code, 4 runs (81 to 150 atoms): 112 to 230 s each on 16 vCPUs (AMD EPYC)."]}